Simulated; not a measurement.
{"material": "P4/nmm LaCuOSe(102) on F-43m GaP(100)", "family": "junctions of semiconductors and insulators", "design": {"substrate": "GaP", "film": "LaCuOSe", "fit": 1}, "method": "One abrupt interface between two stoichiometric slabs in vacuum, at 0 K, with the film strained to the substrate. Indices are on the axes of each space group's standard setting. Each crystal was relaxed beforehand in r²SCAN+rVV10 in VASP. The learned potential PET-MAD ranked its faces and endings, and with D3 chose the arrangement, and but for magnetic metals and some other magnets set the film's thinning and inner displacements and each slab's far face, which DFT holds as they are. r²SCAN+rVV10 in our DFT code (PAW, 480 eV, dipole correction) relaxed up to 6 Å on each side of the interface, and the same atoms of each slab alone, for up to three pairs of endings. The values are those of the pair with the highest work of separation less the cost of its two cuts, which is the potential's less what the bare slabs gain in DFT. Band edges are those of the unstrained bulk crystals in HSE06, plus any spin–orbit shift from r²SCAN in VASP, lined up by the atoms' potentials in each slab's middle, and followed to the interface along any field there.", "check_against_measurements": {"summary": "The valence offsets were compared with published measurements on 103 pairs, whatever face was measured, and the conduction offsets on 40, many of them derived from measured gaps. They were 0.91 and 0.93 eV off (root mean square). Half of the valence offsets were within 0.38 eV, but 19 missed by over 1 eV, and the worst by 3.9 eV. Sorted afterwards, those with a face that is said to be made neutral by a partly filled plane, or with a warning of a field, did no better than predicting no change, and those with a gap of over 6 eV were about 1.2 eV off. The work and the dipole are unchecked. About a fifth of the library was added after this comparison: most of its magnets, ordered alloys and semimetals, every crystal of over 24 atoms, and those with Pr, Nd or a noble gas.", "properties": {"valence offset": {"bar": "missed, with a mean error in a change of 0.92 eV, against a bar of 0.35 and 1.76 for predicting no change", "least_change_taken_as_resolved": "0.95 eV"}, "conduction offset": {"bar": "missed, with a mean error in a change of 0.70 eV, against a bar of 0.35 and 1.42 for predicting no change", "least_change_taken_as_resolved": "0.95 eV"}}}, "known_limit": "Our DFT code often warns that a k-mesh, which is shifted off Γ, lacks the crystal's symmetry. For 107 bulk crystals with that warning, the HSE06 gaps were within 0.1 eV of VASP's. Its effect on the slabs is untested.", "warnings": ["Nothing tests how far the two crystals would react in time, or whether this interface could be grown. Other faces, endings or oxygen contents can give very different values."], "caution": "Some of these results are doubtful; see the notes after them.", "substrate": {"formula": "GaP", "space_group": "F-43m", "lattice_lengths_A": [5.434, 5.434, 5.434], "face": "(100)", "cells_in_the_ending": 2, "outer_planes_before_relaxing": "Ga, P₂ at 1.4 Å, Ga₂ at 2.7 Å", "on_the_relaxed_bare_face": "each element's outermost atom lies at a depth of 0.0 Å for Ga and 0.2 Å for P", "hse06_gap_eV": 2.21, "r2scan_rvv10_gap_without_spin_orbit_coupling_eV": 1.79, "spin_orbit_coupling_included": true, "bare_ionisation_energy_eV": 5.29, "bare_electron_affinity_eV": 3.08}, "film": {"formula": "LaCuOSe", "space_group": "P4/nmm", "lattice_lengths_A": [4.043, 4.043, 8.748], "face": "(102)", "cells_in_the_ending": 1, "outer_planes_before_relaxing": "CuO, LaSe at 0.6 Å, LaSe at 0.9 Å, CuO at 1.5 Å", "on_the_relaxed_bare_face": "each element's outermost atom lies at a depth of 0.0 Å for O, 0.4 Å for Se, 0.7 Å for Cu and 0.8 Å for La", "note": "The lattice lengths are the unstrained crystal's, and the bare levels the strained film's.", "hse06_gap_eV": 2.62, "r2scan_rvv10_gap_without_spin_orbit_coupling_eV": 1.82, "spin_orbit_coupling_included": true, "bare_ionisation_energy_eV": 4.53, "bare_electron_affinity_eV": 1.9}, "fit": "2 cells of LaCuOSe(102) on 6 of GaP(100), with [010] along [01-1], in 88.6 Å² and 196 atoms; the film is strained by −3.2% and −4.9% in the plane and +4.0% along its normal", "values": {"valence_offset_eV": -0.21, "conduction_offset_eV": 0.2, "work_of_separation_J_per_m2": 1.0, "shortest_distance_across_A": 1.9, "interface_dipole_eV": -0.98, "alignment": "straddling (type I), with the lower conduction edge in GaP and the higher valence edge in GaP"}, "standard_errors": {}, "definitions": {"valence_offset_eV": "The film's valence edge less the substrate's.", "conduction_offset_eV": "The film's conduction edge less the substrate's.", "work_of_separation_J_per_m2": "The energy to part the interface into two relaxed slabs, with the film still strained.", "shortest_distance_across_A": "The shortest distance between an atom of the substrate and one of the film.", "interface_dipole_eV": "How far joining raises the film's levels against the substrate's, from where a common vacuum level puts them."}, "search": ["the learned potential PET-MAD, with D3's dispersion, relaxed 32 placings of 2 pairs of endings, and has a work of separation of 1.04 J/m² for this one", "GaP(100) is made neutral by a partly filled outer plane, and ends, before relaxing and in 2 cells of its face, in Ga, P₂ at 1.4 Å, Ga₂ at 2.7 Å", "LaCuOSe ends, before relaxing and in one cell of its face, in CuO, LaSe at 0.6 Å, LaSe at 0.9 Å, CuO at 1.5 Å"], "other_endings": ["in the same DFT with GaP ending in P, Ga₂ at 1.4 Å, P₂ at 2.7 Å, which ranks 0.50 J/m² behind: valence offset +0.13 eV, conduction offset +0.54 eV, dipole −2.05 eV and work of separation 0.86 J/m², with a bare ionisation energy of 6.70 eV for GaP and O–P nearest across (its joined cell's furthest atom, of Cu, moved 1.60 Å; less sure, for states deep in a bare slab's gap, a rearranged joined cell and the start of a reaction or of mixing)"], "bonding": "shortest distance across 1.90 Å (O–Ga, the film's atom first); contacts within 1.17 times their covalent radii and 0.7 Å of both atoms' shortest: O–Ga 1.1 per nm² at 1.90 Å, Cu–P 2.3 per nm² at 2.26–2.39 Å, Se–Ga 2.3 per nm² at 2.51–2.66 Å, Cu–Ga 2.3 per nm² at 2.59–2.70 Å, La–P 4.5 per nm² at 3.04–3.46 Å", "structure": {"cell_A": [[0.0, 7.685, 0.0], [-11.528, -3.843, 0.0], [0.0, 0.0, 53.76]], "symbols": "Ga P P Ga Ga P P Ga Ga P P Ga Ga P P Ga Ga P P Ga Ga P P Ga Ga P P Ga Ga P P Ga Ga P P Ga Ga P P Ga Ga P P Ga Ga P P Ga Ga P P Ga Ga P P Ga Ga P P Ga Ga P P Ga Ga P P Ga Ga P P Ga Ga P P Ga Ga P P Ga Ga P P Ga Cu O Se La La Se Cu O Cu O Se La La Se Cu O Cu O Se La La Se Cu O Cu O Se La La Se Cu O Cu O Se La La Se Cu O Cu O Se La La Se Cu O Cu O Se La La Se Cu O Cu O Se La La Se Cu O Cu O Se La La Se Cu O Cu O Se La La Se Cu O Cu O Se La La Se Cu O Cu O Se La La Se Cu O Cu O Se La La Se Cu O Cu O Se La La Se Cu O", "substrate_atoms": 84, "positions_from_the_learned_potential_A": [[-9.61, -1.92, 7.43], [-9.6, 3.59, 7.56], [-5.76, 4.1, 7.56], [-11.52, 3.84, 9.0], [-7.68, 3.84, 9.0], [-7.69, -1.92, 10.39], [-7.68, 1.92, 10.39], [-5.76, 1.92, 11.74], [-9.61, 1.92, 11.73], [-9.61, 3.84, 13.1], [-5.76, 3.84, 13.1], [-7.69, -0.0, 14.45], [-7.69, 3.84, 14.45], [-7.69, -1.92, 15.81], [-7.69, 1.92, 15.81], [-9.61, -1.92, 17.17], [-9.61, 1.92, 17.17], [-9.61, 3.84, 18.53], [-5.76, 3.84, 18.53], [-7.69, 0.04, 19.91], [-7.7, 3.88, 19.91], [-7.73, -1.87, 21.27], [-7.68, 1.98, 21.28], [-5.66, 2.01, 22.59], [-5.78, -1.88, 22.59], [-9.78, 3.91, 24.08], [-5.45, 3.96, 23.97], [-7.59, 3.55, 24.48], [-1.92, 5.77, 7.43], [-1.92, 3.59, 7.56], [-9.6, 0.25, 7.56], [-3.84, 3.84, 9.0], [-11.53, -0.0, 9.0], [-0.0, 5.76, 10.39], [-11.52, -1.92, 10.39], [-9.6, -1.92, 11.74], [-1.92, 1.92, 11.73], [-1.92, 3.84, 13.1], [-9.61, 0.0, 13.1], [-0.0, 0.0, 14.45], [0.0, 3.84, 14.45], [-11.53, 1.92, 15.81], [-11.53, -1.92, 15.81], [-1.92, 5.76, 17.17], [-1.92, 1.92, 17.17], [-1.92, 3.84, 18.53], [-9.61, 0.0, 18.53], [-11.52, 3.82, 19.9], [-11.52, -0.02, 19.88], [-0.01, 5.73, 21.24], [-11.48, -1.93, 21.25], [-9.61, -1.84, 22.7], [-9.64, 1.98, 22.63], [-2.25, 3.69, 23.94], [-9.53, 0.12, 24.15], [-0.19, 4.13, 24.69], [-5.76, 1.92, 7.43], [-5.76, -0.25, 7.56], [-1.92, 0.25, 7.56], [-7.68, -0.0, 9.0], [-3.84, -0.0, 9.0], [-3.84, 1.92, 10.39], [-3.84, 5.76, 10.39], [-1.92, 5.76, 11.74], [-5.76, -1.92, 11.73], [-5.76, 0.0, 13.1], [-1.92, -0.0, 13.1], [-3.84, 3.84, 14.45], [-3.84, -0.0, 14.45], [-3.84, 1.92, 15.81], [-3.84, 5.76, 15.81], [-5.76, 1.92, 17.17], [-5.76, -1.92, 17.17], [-5.76, 0.0, 18.53], [-1.92, 0.0, 18.53], [-3.84, 3.81, 19.87], [-3.84, -0.02, 19.85], [-3.79, 1.87, 21.2], [-3.9, 5.75, 21.17], [-2.0, 5.66, 22.52], [-1.86, 1.84, 22.58], [-5.93, 0.1, 23.91], [-1.73, -0.18, 23.93], [-3.84, -0.13, 24.75], [-7.16, 4.39, 45.71], [-1.5, 0.54, 46.33], [-4.85, 4.39, 45.94], [-10.85, -3.3, 45.52], [-2.46, 6.31, 45.51], [-8.41, 2.46, 45.38], [-5.82, 2.47, 44.68], [-0.27, 6.31, 44.7], [-4.68, 4.39, 43.43], [-10.42, -3.3, 43.23], [-2.31, 0.54, 42.78], [-8.16, 4.38, 42.53], [-11.38, 2.46, 42.33], [-5.67, 2.47, 42.19], [-3.29, 2.47, 41.59], [-9.13, 2.46, 41.66], [-2.04, 0.55, 40.26], [-7.74, 4.39, 40.19], [-11.17, -3.3, 39.69], [-5.51, 4.39, 39.47], [-8.69, 2.46, 39.32], [-3.03, 2.47, 39.09], [-0.63, 6.31, 38.52], [-6.46, 2.47, 38.59], [-10.91, -3.29, 37.17], [-5.08, 4.39, 37.1], [-8.52, 4.38, 36.6], [-2.85, 0.55, 36.38], [-6.04, 2.46, 36.23], [-0.37, 6.32, 36.01], [-9.51, 2.46, 35.44], [-3.81, 2.47, 35.5], [-8.26, 4.4, 34.08], [-2.43, 0.54, 34.02], [-5.86, 4.38, 33.51], [-0.2, 0.55, 33.29], [-3.38, 2.46, 33.14], [-9.24, 2.47, 32.92], [-6.85, 2.46, 32.35], [-1.15, 6.31, 32.41], [-5.64, 4.38, 31.0], [-11.29, -3.29, 30.94], [-3.23, 4.35, 30.38], [-9.07, 4.38, 30.25], [-0.75, 6.33, 30.07], [-6.6, 2.43, 29.84], [-4.22, 2.36, 29.26], [-10.05, 2.46, 29.34], [-2.96, 0.46, 28.05], [-8.61, 4.33, 27.93], [-0.65, 0.78, 27.33], [-6.31, 4.36, 27.32], [-9.64, 2.51, 27.01], [-4.04, 2.3, 26.81], [-1.13, 6.55, 25.89], [-7.43, 2.58, 26.09], [-7.16, 0.54, 45.71], [-1.5, 4.38, 46.33], [-4.85, 0.54, 45.94], [-10.85, 0.54, 45.52], [-2.46, 2.46, 45.51], [-8.41, -1.38, 45.38], [-5.82, -1.38, 44.68], [-0.27, 2.46, 44.7], [-4.68, 0.55, 43.43], [-10.42, 0.54, 43.23], [-2.31, 4.39, 42.78], [-8.16, 0.54, 42.53], [-11.38, -1.38, 42.33], [-5.67, -1.38, 42.19], [-3.29, 6.31, 41.59], [-9.13, -1.38, 41.66], [-2.04, 4.4, 40.26], [-7.74, 0.54, 40.19], [-11.17, 0.54, 39.69], [-5.51, 0.55, 39.47], [-8.69, -1.39, 39.32], [-3.03, 6.32, 39.09], [-0.63, 2.46, 38.52], [-6.46, -1.38, 38.59], [-10.91, 0.55, 37.17], [-5.08, 0.54, 37.1], [-8.52, 0.54, 36.6], [-2.85, 4.39, 36.38], [-6.04, -1.39, 36.23], [-0.37, 2.47, 36.01], [-9.51, -1.38, 35.44], [-3.81, 6.31, 35.5], [-8.26, 0.55, 34.08], [-2.43, 4.39, 34.02], [-5.86, 0.54, 33.51], [-0.2, 4.39, 33.29], [-3.38, 6.3, 33.14], [-9.24, -1.37, 32.92], [-6.85, -1.38, 32.35], [-1.15, 2.47, 32.41], [-5.6, 0.54, 31.04], [-11.3, 0.55, 30.92], [-3.2, 0.55, 30.55], [-9.07, 0.55, 30.19], [-0.73, 2.46, 30.06], [-6.61, -1.36, 29.84], [-4.22, -1.34, 29.41], [-10.01, -1.36, 29.32], [-2.94, 4.23, 27.9], [-8.64, 0.55, 27.77], [-0.61, 4.59, 27.23], [-6.5, 0.47, 26.87], [-9.54, -1.45, 26.98], [-3.93, 6.25, 26.87], [-1.78, 2.67, 26.04], [-7.31, -1.57, 26.37]], "relaxed_positions_A": [[-9.61, -1.92, 7.43], [-9.6, 3.59, 7.56], [-5.76, 4.1, 7.56], [-11.52, 3.84, 9.0], [-7.68, 3.84, 9.0], [-7.69, -1.92, 10.39], [-7.68, 1.92, 10.39], [-5.76, 1.92, 11.74], [-9.61, 1.92, 11.73], [-9.61, 3.84, 13.1], [-5.76, 3.84, 13.1], [-7.69, 0.0, 14.45], [-7.69, 3.84, 14.45], [-7.69, -1.92, 15.81], [-7.69, 1.92, 15.81], [-9.61, -1.92, 17.17], [-9.61, 1.92, 17.17], [-9.61, 3.84, 18.53], [-5.76, 3.84, 18.53], [-7.69, 0.04, 19.91], [-7.7, 3.88, 19.91], [-7.72, -1.87, 21.29], [-7.67, 1.98, 21.29], [-5.67, 2.02, 22.61], [-5.78, -1.88, 22.61], [-9.79, 3.93, 24.11], [-5.46, 3.96, 24.0], [-7.6, 3.56, 24.51], [-1.92, 5.77, 7.43], [-1.92, 3.59, 7.56], [-9.6, 0.25, 7.56], [-3.84, 3.84, 9.0], [-11.53, -0.0, 9.0], [-0.0, 5.76, 10.39], [-11.52, -1.92, 10.39], [-9.6, -1.92, 11.74], [-1.92, 1.92, 11.73], [-1.92, 3.84, 13.1], [-9.61, 0.0, 13.1], [0.0, 0.0, 14.45], [0.0, 3.84, 14.45], [-11.53, 1.92, 15.81], [-11.53, -1.92, 15.81], [-1.92, 5.76, 17.17], [-1.92, 1.92, 17.17], [-1.92, 3.84, 18.53], [-9.61, 0.0, 18.53], [-11.52, 3.83, 19.9], [-11.52, -0.01, 19.89], [-0.01, 5.74, 21.26], [-11.47, -1.92, 21.26], [-9.61, -1.82, 22.72], [-9.63, 2.0, 22.65], [-2.29, 3.69, 23.97], [-9.53, 0.15, 24.17], [-0.22, 4.23, 24.66], [-5.76, 1.92, 7.43], [-5.76, -0.25, 7.56], [-1.92, 0.25, 7.56], [-7.68, -0.0, 9.0], [-3.84, -0.0, 9.0], [-3.84, 1.92, 10.39], [-3.84, 5.76, 10.39], [-1.92, 5.76, 11.74], [-5.76, -1.92, 11.73], [-5.76, 0.0, 13.1], [-1.92, 0.0, 13.1], [-3.84, 3.84, 14.45], [-3.84, 0.0, 14.45], [-3.84, 1.92, 15.81], [-3.84, 5.76, 15.81], [-5.76, 1.92, 17.17], [-5.76, -1.92, 17.17], [-5.76, 0.0, 18.53], [-1.92, 0.0, 18.53], [-3.84, 3.81, 19.88], [-3.84, -0.02, 19.86], [-3.79, 1.87, 21.22], [-3.9, 5.75, 21.18], [-2.01, 5.64, 22.53], [-1.85, 1.85, 22.6], [-5.93, 0.1, 23.94], [-1.75, -0.2, 23.95], [-3.84, -0.12, 24.79], [-7.16, 4.38, 45.75], [-1.5, 0.53, 46.38], [-4.85, 4.38, 45.98], [-10.85, -3.31, 45.56], [-2.46, 6.3, 45.55], [-8.41, 2.45, 45.42], [-5.81, 2.45, 44.72], [-0.27, 6.3, 44.74], [-4.68, 4.38, 43.47], [-10.42, -3.31, 43.27], [-2.31, 0.53, 42.82], [-8.16, 4.37, 42.58], [-11.38, 2.45, 42.37], [-5.67, 2.46, 42.23], [-3.29, 2.46, 41.64], [-9.13, 2.45, 41.7], [-2.04, 0.54, 40.3], [-7.74, 4.37, 40.23], [-11.17, -3.31, 39.73], [-5.51, 4.38, 39.51], [-8.69, 2.44, 39.36], [-3.03, 2.46, 39.13], [-0.63, 6.3, 38.56], [-6.46, 2.46, 38.63], [-10.91, -3.3, 37.21], [-5.08, 4.37, 37.15], [-8.52, 4.37, 36.64], [-2.85, 0.54, 36.42], [-6.04, 2.44, 36.27], [-0.37, 6.3, 36.05], [-9.51, 2.45, 35.48], [-3.81, 2.46, 35.54], [-8.26, 4.38, 34.12], [-2.43, 0.53, 34.06], [-5.86, 4.37, 33.55], [-0.2, 0.54, 33.33], [-3.38, 2.44, 33.18], [-9.24, 2.46, 32.96], [-6.85, 2.45, 32.39], [-1.15, 6.3, 32.45], [-5.65, 4.37, 31.06], [-11.3, -3.3, 30.97], [-3.26, 4.35, 30.41], [-9.07, 4.38, 30.26], [-0.76, 6.32, 30.09], [-6.59, 2.43, 29.88], [-4.2, 2.35, 29.27], [-10.05, 2.45, 29.36], [-2.98, 0.45, 28.09], [-8.61, 4.32, 27.94], [-0.68, 0.74, 27.34], [-6.32, 4.35, 27.33], [-9.62, 2.48, 27.04], [-4.02, 2.29, 26.82], [-1.03, 6.51, 25.86], [-7.42, 2.55, 26.11], [-7.16, 0.53, 45.75], [-1.5, 4.37, 46.38], [-4.85, 0.53, 45.98], [-10.85, 0.53, 45.56], [-2.46, 2.45, 45.55], [-8.41, -1.39, 45.42], [-5.81, -1.39, 44.72], [-0.27, 2.45, 44.74], [-4.68, 0.54, 43.47], [-10.42, 0.53, 43.27], [-2.31, 4.38, 42.82], [-8.16, 0.53, 42.58], [-11.38, -1.39, 42.37], [-5.67, -1.39, 42.23], [-3.29, 6.3, 41.64], [-9.13, -1.39, 41.7], [-2.04, 4.38, 40.3], [-7.74, 0.53, 40.23], [-11.17, 0.53, 39.73], [-5.51, 0.54, 39.51], [-8.69, -1.4, 39.36], [-3.03, 6.3, 39.13], [-0.63, 2.45, 38.56], [-6.46, -1.39, 38.63], [-10.91, 0.54, 37.21], [-5.08, 0.53, 37.15], [-8.52, 0.53, 36.64], [-2.85, 4.38, 36.42], [-6.04, -1.4, 36.27], [-0.37, 2.46, 36.05], [-9.51, -1.39, 35.48], [-3.81, 6.3, 35.54], [-8.26, 0.54, 34.12], [-2.43, 4.37, 34.06], [-5.86, 0.53, 33.55], [-0.2, 4.38, 33.33], [-3.38, 6.29, 33.18], [-9.24, -1.38, 32.96], [-6.85, -1.39, 32.39], [-1.15, 2.46, 32.45], [-5.62, 0.53, 31.08], [-11.31, 0.54, 30.95], [-3.22, 0.53, 30.59], [-9.08, 0.53, 30.22], [-0.74, 2.45, 30.09], [-6.61, -1.37, 29.87], [-4.22, -1.33, 29.4], [-10.03, -1.38, 29.34], [-2.93, 4.2, 27.92], [-8.64, 0.53, 27.8], [-0.61, 4.58, 27.27], [-6.5, 0.45, 26.91], [-9.56, -1.46, 26.99], [-3.92, 6.22, 26.91], [-1.75, 2.67, 26.06], [-7.32, -1.58, 26.38]], "largest_force_eV_per_A": 0.032}, "notes_on_the_results": {"warnings": ["GaP's bare levels, and so the dipole, are those of its partly filled plane, and may be far from a real surface's. So may the line-up, where the crystals hardly bond.", "In the slab of LaCuOSe, the elements' potentials have shifted from the bulk's by amounts that differ by 0.55 eV, and their mean places its edges."]}, "run_times": ["structure search with the learned potential PET-MAD and D3 (196 atoms): 459 s on 16 vCPUs (AMD EPYC).", "r²SCAN+rVV10 potentials and edges of a bulk crystal in our DFT code, 2 runs (2 to 8 atoms): 3 to 5 s each on 16 vCPUs (AMD EPYC).", "HSE06 band edges of a bulk crystal in our DFT code, 2 runs (2 to 8 atoms): 8 to 14 s each on 16 vCPUs (Intel Xeon).", "r²SCAN+rVV10 relaxation of a slab in our DFT code, 5 runs (84 to 196 atoms): 41 to 1,934 s each on 16 vCPUs (AMD EPYC).", "r²SCAN+rVV10 single point of a slab in our DFT code, 5 runs (84 to 196 atoms): 43 to 496 s each on 16 vCPUs (AMD EPYC, Intel Xeon)."]}